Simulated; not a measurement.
{"formula": "Ag(AsF6)2", "space_group": "P-1", "property": "band gap", "method": {"name": "HSE06, without phonons or spin–orbit coupling", "program": "dft", "known_error": "We have no test on such magnets, and in our tests on 44 magnetic insulators of 3d metals HSE06 missed the measured gap by 0.7 eV on average."}, "notes": ["Coordinates of k are in the reciprocal axes of the conventional cell.", "The remaining notes are on the crystal's structure and ground state.", "r²SCAN+rVV10 can choose the wrong magnetic order, or give one to a crystal that really has none."], "caution": "The crystal's structure or ground state is in some doubt; see the notes after the results.", "structure": {"cell": {"a": 4.98, "b": 5.142, "c": 8.286, "alpha": 75.84, "beta": 88.8, "gamma": 67.5}, "sites": [["Ag", "1a", 0, 0, 0], ["As", "2i", 0.2451, 0.5225, 0.7332], ["F", "2i", 0.1174, 0.271, 0.2671], ["F", "2i", 0.1862, 0.2899, 0.6383], ["F", "2i", 0.2154, 0.2889, 0.9359], ["F", "2i", 0.2946, 0.7476, 0.5606], ["F", "2i", 0.3119, 0.7319, 0.8654], ["F", "2i", 0.3842, 0.688, 0.2285]], "relaxed_in": "r²SCAN+rVV10", "starting_structure": "a guess, made by putting other elements into another crystal's structure, and relaxing or resizing it with learned potentials"}, "values": {"band_gap_eV": 2.99, "gap_type": "direct", "valence_top_at": "zone-boundary point k = (0.5, 0.5, 0)", "conduction_bottom_at": "zone-boundary point k = (0.5, 0.5, 0)", "least_direct_gap_eV": 2.99, "sizes_of_the_largest_moments_within_atomic_spheres_μB": {"Ag": 0.67}}, "ground_state": {"method": "r²SCAN+rVV10", "program": "dft", "energy_above_hull_meV_per_atom": 0, "band_gap_eV": 1.13, "magnetic_order": "ferromagnetic", "kind_of_order_is_decided_in_this_method": false}, "notes_on_the_results": {"notes": ["Both edges belong to the minority spin.", "The valence bands are as high at the zone-boundary point k = (0.5, 0.5, 0.5), to within 0.01 eV.", "The remaining notes are on the crystal's structure and ground state.", "The magnetic order is undecided, since the lowest states are too close to rank with confidence."]}, "run_times": {"this_property": ["HSE06 single point with band energies (15 atoms, 40 k-points, bands at 4 k-points, spin-polarised): 48 s on 16 vCPUs (AMD EPYC)."]}}